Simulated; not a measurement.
{"material": "P6₃/mmc BN(0001) on P4₂/nmc ZrO₂(101)", "family": "junctions of semiconductors and insulators", "design": {"substrate": "ZrO2 P4_2/nmc", "film": "BN", "fit": 1}, "method": "One abrupt interface between two stoichiometric slabs in vacuum, at 0 K, with the film strained to the substrate. Indices are on the axes of each space group's standard setting. Each crystal was relaxed beforehand in r²SCAN+rVV10 in VASP. The learned potential PET-MAD ranked its faces and endings, and with D3 chose the arrangement, and but for magnetic metals and some other magnets set the film's thinning and inner displacements and each slab's far face, which DFT holds as they are. r²SCAN+rVV10 in our DFT code (PAW, 480 eV, dipole correction) relaxed up to 6 Å on each side of the interface, and the same atoms of each slab alone, for up to three pairs of endings. The values are those of the pair with the highest work of separation less the cost of its two cuts, which is the potential's less what the bare slabs gain in DFT. Band edges are those of the unstrained bulk crystals in HSE06, plus any spin–orbit shift from r²SCAN in VASP, lined up by the atoms' potentials in each slab's middle, and followed to the interface along any field there.", "check_against_measurements": {"summary": "The valence offsets were compared with published measurements on 103 pairs, whatever face was measured, and the conduction offsets on 40, many of them derived from measured gaps. They were 0.91 and 0.93 eV off (root mean square). Half of the valence offsets were within 0.38 eV, but 19 missed by over 1 eV, and the worst by 3.9 eV. Sorted afterwards, those with a face that is said to be made neutral by a partly filled plane, or with a warning of a field, did no better than predicting no change, and those with a gap of over 6 eV were about 1.2 eV off. The work and the dipole are unchecked. About a fifth of the library was added after this comparison: most of its magnets, ordered alloys and semimetals, every crystal of over 24 atoms, and those with Pr, Nd or a noble gas.", "properties": {"valence offset": {"bar": "missed, with a mean error in a change of 0.92 eV, against a bar of 0.35 and 1.76 for predicting no change", "least_change_taken_as_resolved": "0.95 eV"}, "conduction offset": {"bar": "missed, with a mean error in a change of 0.70 eV, against a bar of 0.35 and 1.42 for predicting no change", "least_change_taken_as_resolved": "0.95 eV"}}}, "warnings": ["Nothing tests how far the two crystals would react in time, or whether this interface could be grown. Other faces, endings or oxygen contents can give very different values."], "substrate": {"formula": "ZrO2", "space_group": "P4_2/nmc", "lattice_lengths_A": [3.596, 3.596, 5.201], "face": "(101)", "cells_in_the_ending": 1, "outer_planes_before_relaxing": "O₂, Zr₂ at 0.9 Å, O₂ at 1.6 Å, O₂ at 3.1 Å", "on_the_relaxed_bare_face": "each element's outermost atom lies at a depth of 0.0 Å for O and 0.8 Å for Zr", "hse06_gap_eV": 5.69, "r2scan_rvv10_gap_without_spin_orbit_coupling_eV": 4.58, "spin_orbit_coupling_included": true, "bare_ionisation_energy_eV": 8.26, "bare_electron_affinity_eV": 2.57}, "film": {"formula": "BN", "space_group": "P6_3/mmc", "lattice_lengths_A": [2.502, 2.502, 6.471], "face": "(0001)", "cells_in_the_ending": 1, "outer_planes_before_relaxing": "BN, BN at 3.2 Å", "on_the_relaxed_bare_face": "each element's outermost atom lies at a depth of 0.0 Å for N and 0.0 Å for B", "note": "The lattice lengths are the unstrained crystal's, and the bare levels the strained film's.", "hse06_gap_eV": 5.52, "r2scan_rvv10_gap_without_spin_orbit_coupling_eV": 4.72, "spin_orbit_coupling_included": false, "bare_ionisation_energy_eV": 6.17, "bare_electron_affinity_eV": 0.66}, "fit": "9 cells of BN(0001) on 2 of ZrO₂(101), with [2-1-10] along [010], in 45.5 Å² and 192 atoms; the film is strained by −2.7% and −4.2% in the plane and −1.9% along its normal", "values": {"valence_offset_eV": 2.16, "conduction_offset_eV": 1.99, "work_of_separation_J_per_m2": 0.63, "shortest_distance_across_A": 1.51, "interface_dipole_eV": 0.07, "alignment": "staggered (type II), with the lower conduction edge in ZrO₂ and the higher valence edge in BN"}, "standard_errors": {}, "definitions": {"valence_offset_eV": "The film's valence edge less the substrate's.", "conduction_offset_eV": "The film's conduction edge less the substrate's.", "work_of_separation_J_per_m2": "The energy to part the interface into two relaxed slabs, with the film still strained.", "shortest_distance_across_A": "The shortest distance between an atom of the substrate and one of the film.", "interface_dipole_eV": "How far joining raises the film's levels against the substrate's, from where a common vacuum level puts them."}, "search": ["the learned potential PET-MAD, with D3's dispersion, relaxed 32 placings, and has a work of separation of 0.66 J/m² for this one", "ZrO₂ ends, before relaxing and in one cell of its face, in O₂, Zr₂ at 0.9 Å, O₂ at 1.6 Å, O₂ at 3.1 Å", "BN ends, before relaxing and in one cell of its face, in BN, BN at 3.2 Å"], "other_endings": [], "bonding": "shortest distance across 1.51 Å (B–O, the film's atom first); contacts within 1.17 times their covalent radii and 0.7 Å of both atoms' shortest: B–O 2.2 per nm² at 1.51 Å, N–Zr 4.4 per nm² at 2.63–2.64 Å", "structure": {"cell_A": [[-7.192, 0.0, 0.0], [-3.596, -6.323, 0.0], [0.0, 0.0, 51.2]], "symbols": "O O Zr Zr O O O O Zr Zr O O O O Zr Zr O O O O Zr Zr O O O O Zr Zr O O O O Zr Zr O O O O Zr Zr O O O O Zr Zr O O O O Zr Zr O O O O Zr Zr O O O O Zr Zr O O O O Zr Zr O O O O Zr Zr O O O O Zr Zr O O B N B N B N B N B N B N B N B N B N B N B N B N B N B N B N B N B N B N B N B N B N B N B N B N B N B N B N B N B N B N B N B N B N B N B N B N B N B N B N B N B N B N B N B N B N B N B N B N B N B N B N B N B N B N", "substrate_atoms": 84, "positions_from_the_learned_potential_A": [[-5.41, -0.57, 6.6], [-7.19, -4.06, 6.82], [-7.17, -1.75, 7.55], [-5.4, -5.01, 7.43], [-5.39, -2.62, 8.12], [-7.2, -6.21, 8.38], [-5.4, -4.79, 9.52], [-7.19, -2.03, 9.79], [-7.19, -6.03, 10.43], [-5.39, -2.91, 10.38], [-5.39, -0.58, 11.0], [-7.19, -4.15, 11.28], [-5.39, -2.71, 12.47], [-7.19, -6.3, 12.76], [-7.19, -4.0, 13.35], [-5.39, -0.83, 13.35], [-5.39, -4.85, 13.95], [-7.19, -2.12, 14.24], [-5.39, -0.67, 15.43], [-7.19, -4.26, 15.72], [-7.19, -1.95, 16.31], [-5.39, -5.11, 16.31], [-5.39, -2.81, 16.9], [-7.19, -0.07, 17.2], [-5.39, -4.95, 18.38], [-7.19, -2.21, 18.68], [-7.19, -6.23, 19.27], [-5.39, -3.07, 19.27], [-5.39, -0.76, 19.86], [-7.19, -4.35, 20.16], [-5.43, -2.91, 21.35], [-7.19, -0.15, 21.65], [-7.19, -4.19, 22.23], [-5.39, -1.03, 22.2], [-5.38, -5.01, 22.88], [-7.19, -2.29, 23.14], [-5.29, -0.84, 24.26], [-7.19, -4.51, 24.62], [-7.19, -2.12, 25.16], [-5.37, -5.31, 25.18], [-5.4, -3.01, 25.75], [-7.2, -0.21, 25.93], [-1.82, -0.57, 6.6], [-3.59, -4.06, 6.82], [-3.58, -1.75, 7.55], [-8.99, -5.01, 7.43], [-1.79, -2.62, 8.12], [-3.6, -6.21, 8.38], [-8.99, -4.79, 9.52], [-3.59, -2.03, 9.79], [-3.59, -6.03, 10.43], [-1.8, -2.91, 10.38], [-1.8, -0.58, 11.0], [-3.6, -4.15, 11.28], [-1.8, -2.71, 12.47], [-3.6, -6.3, 12.76], [-3.6, -4.0, 13.35], [-1.8, -0.83, 13.35], [-8.99, -4.85, 13.95], [-3.6, -2.12, 14.24], [-1.8, -0.67, 15.43], [-3.6, -4.26, 15.72], [-3.6, -1.95, 16.31], [-8.99, -5.11, 16.31], [-1.8, -2.81, 16.9], [-3.6, -0.07, 17.2], [-8.99, -4.95, 18.38], [-3.6, -2.21, 18.68], [-3.6, -6.23, 19.27], [-1.8, -3.07, 19.27], [-1.8, -0.76, 19.86], [-3.6, -4.35, 20.16], [-1.76, -2.91, 21.35], [-3.6, -0.12, 21.66], [-3.6, -4.21, 22.2], [-1.81, -1.03, 22.2], [-9.0, -5.01, 22.88], [-3.6, -2.31, 23.02], [-1.91, -0.84, 24.25], [-3.6, -4.38, 24.59], [-3.6, -2.18, 25.05], [-9.02, -5.3, 25.17], [-1.8, -3.01, 25.75], [-3.59, -0.31, 26.13], [-5.95, -1.1, 44.6], [-4.76, -1.81, 44.59], [-4.75, -1.77, 41.32], [-5.95, -1.07, 41.32], [-5.96, -1.09, 38.08], [-4.76, -1.8, 38.08], [-4.76, -1.8, 34.9], [-5.96, -1.09, 34.9], [-5.97, -1.1, 31.68], [-4.77, -1.81, 31.66], [-4.78, -1.88, 28.55], [-5.98, -1.17, 28.52], [-1.16, -1.1, 44.6], [-7.15, -1.81, 44.59], [-7.15, -1.77, 41.32], [-1.16, -1.07, 41.32], [-1.17, -1.09, 38.08], [-7.16, -1.8, 38.08], [-7.16, -1.8, 34.9], [-1.17, -1.09, 34.9], [-1.17, -1.1, 31.68], [-7.16, -1.81, 31.7], [-7.19, -1.89, 28.49], [-1.2, -1.17, 28.52], [-3.56, -1.1, 44.6], [-2.36, -1.81, 44.59], [-2.35, -1.77, 41.32], [-3.55, -1.07, 41.32], [-3.56, -1.09, 38.08], [-2.37, -1.8, 38.08], [-2.36, -1.8, 34.9], [-3.56, -1.09, 34.9], [-3.57, -1.1, 31.61], [-2.37, -1.81, 31.65], [-2.4, -1.88, 28.55], [-3.59, -1.15, 28.41], [-4.76, -3.21, 44.6], [-3.56, -3.92, 44.59], [-3.55, -3.88, 41.32], [-4.75, -3.17, 41.32], [-4.76, -3.2, 38.08], [-3.56, -3.9, 38.08], [-3.56, -3.9, 34.9], [-4.76, -3.19, 34.9], [-4.77, -3.21, 31.7], [-3.57, -3.92, 31.74], [-3.59, -3.99, 28.67], [-4.81, -3.3, 28.66], [-7.15, -3.21, 44.6], [-5.95, -3.92, 44.59], [-5.95, -3.88, 41.32], [-7.15, -3.17, 41.32], [-7.16, -3.2, 38.08], [-5.96, -3.9, 38.08], [-5.96, -3.9, 34.9], [-7.16, -3.19, 34.9], [-7.16, -3.21, 31.67], [-5.97, -3.92, 31.68], [-5.96, -4.0, 28.21], [-7.19, -3.29, 28.25], [-2.36, -3.21, 44.6], [-8.35, -3.92, 44.59], [-8.35, -3.88, 41.32], [-2.35, -3.17, 41.32], [-2.37, -3.2, 38.08], [-8.36, -3.9, 38.08], [-8.36, -3.9, 34.9], [-2.36, -3.19, 34.9], [-2.37, -3.21, 31.68], [-8.36, -3.92, 31.66], [-8.41, -4.0, 28.21], [-2.37, -3.3, 28.66], [-3.56, -5.32, 44.6], [-9.55, -6.03, 44.59], [-9.55, -5.99, 41.32], [-3.55, -5.28, 41.32], [-3.56, -5.3, 38.08], [-9.56, -6.01, 38.08], [-9.56, -6.01, 34.9], [-3.56, -5.3, 34.9], [-3.57, -5.32, 31.73], [-9.56, -6.03, 31.7], [-9.59, -6.09, 28.32], [-3.59, -5.39, 28.63], [-5.95, -5.32, 44.6], [-4.76, -6.03, 44.59], [-4.75, -5.99, 41.32], [-5.95, -5.28, 41.32], [-5.96, -5.3, 38.08], [-4.76, -6.01, 38.08], [-4.76, -6.01, 34.9], [-5.96, -5.3, 34.9], [-5.97, -5.32, 31.64], [-4.77, -6.03, 31.72], [-4.78, -6.09, 28.32], [-5.91, -5.38, 27.78], [-8.35, -5.32, 44.6], [-7.15, -6.03, 44.59], [-7.15, -5.99, 41.32], [-8.35, -5.28, 41.32], [-8.36, -5.3, 38.08], [-7.16, -6.01, 38.08], [-7.16, -6.01, 34.9], [-8.36, -5.3, 34.9], [-8.36, -5.32, 31.63], [-7.16, -6.02, 31.55], [-7.19, -6.22, 27.55], [-8.46, -5.38, 27.78]], "relaxed_positions_A": [[-5.41, -0.57, 6.6], [-7.19, -4.06, 6.82], [-7.17, -1.75, 7.55], [-5.4, -5.01, 7.43], [-5.39, -2.62, 8.12], [-7.2, -6.21, 8.38], [-5.4, -4.79, 9.52], [-7.19, -2.03, 9.79], [-7.19, -6.03, 10.43], [-5.39, -2.91, 10.38], [-5.39, -0.58, 11.0], [-7.19, -4.15, 11.28], [-5.39, -2.71, 12.47], [-7.19, -6.3, 12.76], [-7.19, -4.0, 13.35], [-5.39, -0.83, 13.35], [-5.39, -4.85, 13.95], [-7.19, -2.12, 14.24], [-5.39, -0.67, 15.43], [-7.19, -4.26, 15.72], [-7.19, -1.95, 16.31], [-5.39, -5.11, 16.31], [-5.39, -2.81, 16.9], [-7.19, -0.07, 17.2], [-5.39, -4.95, 18.38], [-7.19, -2.21, 18.68], [-7.19, -6.23, 19.27], [-5.39, -3.07, 19.27], [-5.39, -0.76, 19.86], [-7.19, -4.35, 20.16], [-5.42, -2.9, 21.34], [-7.19, -0.17, 21.63], [-7.19, -4.18, 22.25], [-5.39, -1.02, 22.21], [-5.38, -5.03, 22.84], [-7.19, -2.28, 23.14], [-5.29, -0.84, 24.26], [-7.19, -4.52, 24.57], [-7.19, -2.12, 25.18], [-5.37, -5.31, 25.19], [-5.4, -3.02, 25.72], [-7.19, -0.2, 25.9], [-1.82, -0.57, 6.6], [-3.59, -4.06, 6.82], [-3.58, -1.75, 7.55], [-8.99, -5.01, 7.43], [-1.79, -2.62, 8.12], [-3.6, -6.21, 8.38], [-8.99, -4.79, 9.52], [-3.59, -2.03, 9.79], [-3.59, -6.03, 10.43], [-1.8, -2.91, 10.38], [-1.8, -0.58, 11.0], [-3.6, -4.15, 11.28], [-1.8, -2.71, 12.47], [-3.6, -6.3, 12.76], [-3.6, -4.0, 13.35], [-1.8, -0.83, 13.35], [-8.99, -4.85, 13.95], [-3.6, -2.12, 14.24], [-1.8, -0.67, 15.43], [-3.6, -4.26, 15.72], [-3.6, -1.95, 16.31], [-8.99, -5.11, 16.31], [-1.8, -2.81, 16.9], [-3.6, -0.07, 17.2], [-8.99, -4.95, 18.38], [-3.6, -2.21, 18.68], [-3.6, -6.23, 19.27], [-1.8, -3.07, 19.27], [-1.8, -0.76, 19.86], [-3.6, -4.35, 20.16], [-1.77, -2.9, 21.34], [-3.6, -0.14, 21.63], [-3.6, -4.2, 22.22], [-1.8, -1.02, 22.21], [-9.01, -5.03, 22.84], [-3.6, -2.31, 23.04], [-1.9, -0.84, 24.26], [-3.6, -4.39, 24.57], [-3.6, -2.17, 25.08], [-9.01, -5.31, 25.19], [-1.79, -3.02, 25.72], [-3.59, -0.27, 26.1], [-5.96, -1.1, 44.66], [-4.76, -1.8, 44.66], [-4.76, -1.77, 41.39], [-5.96, -1.06, 41.39], [-5.97, -1.08, 38.15], [-4.77, -1.79, 38.15], [-4.77, -1.79, 34.97], [-5.97, -1.08, 34.97], [-5.97, -1.12, 31.73], [-4.77, -1.83, 31.73], [-4.78, -1.87, 28.52], [-5.98, -1.16, 28.46], [-1.17, -1.1, 44.66], [-7.16, -1.8, 44.66], [-7.16, -1.77, 41.39], [-1.16, -1.06, 41.39], [-1.17, -1.08, 38.15], [-7.17, -1.79, 38.15], [-7.16, -1.79, 34.97], [-1.17, -1.08, 34.97], [-1.17, -1.12, 31.73], [-7.17, -1.83, 31.72], [-7.19, -1.87, 28.46], [-1.2, -1.16, 28.46], [-3.56, -1.1, 44.66], [-2.36, -1.8, 44.66], [-2.36, -1.77, 41.39], [-3.56, -1.06, 41.39], [-3.57, -1.08, 38.15], [-2.37, -1.79, 38.15], [-2.37, -1.79, 34.97], [-3.57, -1.08, 34.97], [-3.57, -1.12, 31.69], [-2.37, -1.83, 31.73], [-2.41, -1.87, 28.52], [-3.59, -1.15, 28.36], [-4.76, -3.2, 44.66], [-3.56, -3.91, 44.66], [-3.56, -3.87, 41.39], [-4.76, -3.17, 41.39], [-4.77, -3.19, 38.15], [-3.57, -3.9, 38.15], [-3.57, -3.9, 34.97], [-4.77, -3.19, 34.97], [-4.77, -3.22, 31.77], [-3.57, -3.93, 31.8], [-3.59, -3.98, 28.67], [-4.82, -3.29, 28.65], [-7.16, -3.2, 44.66], [-5.96, -3.91, 44.66], [-5.96, -3.87, 41.39], [-7.15, -3.17, 41.39], [-7.17, -3.19, 38.15], [-5.97, -3.9, 38.15], [-5.97, -3.9, 34.97], [-7.16, -3.19, 34.97], [-7.17, -3.23, 31.73], [-5.97, -3.93, 31.75], [-5.97, -3.99, 28.2], [-7.19, -3.27, 28.19], [-2.36, -3.2, 44.66], [-8.36, -3.91, 44.66], [-8.35, -3.87, 41.39], [-2.36, -3.17, 41.39], [-2.37, -3.19, 38.15], [-8.37, -3.9, 38.15], [-8.36, -3.9, 34.97], [-2.37, -3.19, 34.97], [-2.37, -3.23, 31.76], [-8.37, -3.93, 31.74], [-8.41, -3.99, 28.2], [-2.37, -3.29, 28.65], [-3.56, -5.31, 44.66], [-9.56, -6.02, 44.66], [-9.55, -5.98, 41.39], [-3.56, -5.27, 41.39], [-3.57, -5.29, 38.15], [-9.56, -6.0, 38.15], [-9.56, -6.0, 34.97], [-3.57, -5.29, 34.97], [-3.57, -5.33, 31.78], [-9.56, -6.04, 31.75], [-9.59, -6.08, 28.3], [-3.59, -5.38, 28.6], [-5.96, -5.31, 44.66], [-4.76, -6.02, 44.66], [-4.76, -5.98, 41.39], [-5.96, -5.27, 41.39], [-5.97, -5.29, 38.15], [-4.77, -6.0, 38.15], [-4.77, -6.0, 34.97], [-5.97, -5.29, 34.97], [-5.97, -5.33, 31.72], [-4.77, -6.04, 31.76], [-4.79, -6.08, 28.3], [-5.92, -5.36, 27.76], [-8.36, -5.31, 44.66], [-7.16, -6.02, 44.66], [-7.16, -5.98, 41.39], [-8.35, -5.27, 41.39], [-8.37, -5.29, 38.15], [-7.17, -6.0, 38.15], [-7.16, -6.0, 34.97], [-8.36, -5.29, 34.97], [-8.37, -5.33, 31.71], [-7.17, -6.04, 31.64], [-7.19, -6.2, 27.55], [-8.46, -5.36, 27.77]], "largest_force_eV_per_A": 0.036}, "notes_on_the_results": {"warnings": ["In the slab of BN, the elements' potentials have shifted from the bulk's by amounts that differ by 0.34 eV, and their mean places its edges."]}, "run_times": ["structure search with the learned potential PET-MAD and D3 (192 atoms): 545 s on 16 vCPUs (AMD EPYC).", "r²SCAN+rVV10 potentials and edges of a bulk crystal in our DFT code, 2 runs (4 to 6 atoms): 3 to 4 s each on 16 vCPUs (AMD EPYC).", "HSE06 band edges of a bulk crystal in our DFT code, 2 runs (4 to 6 atoms): 4 to 6 s each on 16 vCPUs (AMD EPYC).", "r²SCAN+rVV10 relaxation of a slab in our DFT code, 3 runs (84 to 192 atoms): 105 to 783 s each on 16 vCPUs (AMD EPYC, Intel Xeon).", "r²SCAN+rVV10 single point of a slab in our DFT code, 3 runs (84 to 192 atoms): 46 to 196 s each on 16 vCPUs (AMD EPYC)."]}